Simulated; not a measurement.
{"material": "F-43m AlAs(110) on Pnma Sb₂S₃(100)", "family": "junctions of semiconductors and insulators", "design": {"substrate": "Sb2S3", "film": "AlAs", "fit": 1}, "method": "One abrupt interface between two stoichiometric slabs in vacuum, at 0 K, with the film strained to the substrate. Indices are on the axes of each space group's standard setting. Each crystal was relaxed beforehand in r²SCAN+rVV10 in VASP. The learned potential PET-MAD ranked its faces and endings, and with D3 chose the arrangement, and but for magnetic metals and some other magnets set the film's thinning and inner displacements and each slab's far face, which DFT holds as they are. r²SCAN+rVV10 in our DFT code (PAW, 480 eV, dipole correction) relaxed up to 6 Å on each side of the interface, and the same atoms of each slab alone, for up to three pairs of endings. The values are those of the pair with the highest work of separation less the cost of its two cuts, which is the potential's less what the bare slabs gain in DFT. Band edges are those of the unstrained bulk crystals in HSE06, plus any spin–orbit shift from r²SCAN in VASP, lined up by the atoms' potentials in each slab's middle, and followed to the interface along any field there.", "check_against_measurements": {"summary": "The valence offsets were compared with published measurements on 103 pairs, whatever face was measured, and the conduction offsets on 40, many of them derived from measured gaps. They were 0.91 and 0.93 eV off (root mean square). Half of the valence offsets were within 0.38 eV, but 19 missed by over 1 eV, and the worst by 3.9 eV. Sorted afterwards, those with a face that is said to be made neutral by a partly filled plane, or with a warning of a field, did no better than predicting no change, and those with a gap of over 6 eV were about 1.2 eV off. The work and the dipole are unchecked. About a fifth of the library was added after this comparison: most of its magnets, ordered alloys and semimetals, every crystal of over 24 atoms, and those with Pr, Nd or a noble gas.", "properties": {"valence offset": {"bar": "missed, with a mean error in a change of 0.92 eV, against a bar of 0.35 and 1.76 for predicting no change", "least_change_taken_as_resolved": "0.95 eV"}, "conduction offset": {"bar": "missed, with a mean error in a change of 0.70 eV, against a bar of 0.35 and 1.42 for predicting no change", "least_change_taken_as_resolved": "0.95 eV"}}}, "known_limit": "Our DFT code often warns that a k-mesh, which is shifted off Γ, lacks the crystal's symmetry. For 107 bulk crystals with that warning, the HSE06 gaps were within 0.1 eV of VASP's. Its effect on the slabs is untested.", "warnings": ["Nothing tests how far the two crystals would react in time, or whether this interface could be grown. Other faces, endings or oxygen contents can give very different values."], "substrate": {"formula": "Sb2S3", "space_group": "Pnma", "lattice_lengths_A": [11.443, 3.839, 11.22], "face": "(100)", "cells_in_the_ending": 1, "outer_planes_before_relaxing": "S, SbS at 0.8 Å, SbS at 1.9 Å, SbS at 2.8 Å", "on_the_relaxed_bare_face": "each element's outermost atom lies at a depth of 0.0 Å for S and 0.7 Å for Sb", "hse06_gap_eV": 1.78, "r2scan_rvv10_gap_without_spin_orbit_coupling_eV": 1.47, "spin_orbit_coupling_included": true, "bare_ionisation_energy_eV": 5.78, "bare_electron_affinity_eV": 4.0}, "film": {"formula": "AlAs", "space_group": "F-43m", "lattice_lengths_A": [5.667, 5.667, 5.667], "face": "(110)", "cells_in_the_ending": 1, "outer_planes_before_relaxing": "AlAs, AlAs at 2.0 Å", "on_the_relaxed_bare_face": "each element's outermost atom lies at a depth of 0.0 Å for As and 0.7 Å for Al", "note": "The lattice lengths are the unstrained crystal's, and the bare levels the strained film's.", "hse06_gap_eV": 1.98, "r2scan_rvv10_gap_without_spin_orbit_coupling_eV": 1.76, "spin_orbit_coupling_included": true, "bare_ionisation_energy_eV": 5.63, "bare_electron_affinity_eV": 3.65}, "fit": "2 cells of AlAs(110) on 1 of Sb₂S₃(100), with [1-10] along [010], in 43.1 Å² and 76 atoms; the film is strained by −1.0% and −4.2% in the plane and +1.4% along its normal", "values": {"valence_offset_eV": 0.89, "conduction_offset_eV": 1.09, "work_of_separation_J_per_m2": 0.4, "shortest_distance_across_A": 2.41, "interface_dipole_eV": 0.74, "alignment": "staggered (type II), with the lower conduction edge in Sb₂S₃ and the higher valence edge in AlAs"}, "standard_errors": {}, "definitions": {"valence_offset_eV": "The film's valence edge less the substrate's.", "conduction_offset_eV": "The film's conduction edge less the substrate's.", "work_of_separation_J_per_m2": "The energy to part the interface into two relaxed slabs, with the film still strained.", "shortest_distance_across_A": "The shortest distance between an atom of the substrate and one of the film.", "interface_dipole_eV": "How far joining raises the film's levels against the substrate's, from where a common vacuum level puts them."}, "search": ["the learned potential PET-MAD, with D3's dispersion, relaxed 32 placings, and has a work of separation of 0.42 J/m² for this one", "Sb₂S₃ ends, before relaxing and in one cell of its face, in S, SbS at 0.8 Å, SbS at 1.9 Å, SbS at 2.8 Å", "AlAs ends, before relaxing and in one cell of its face, in AlAs, AlAs at 2.0 Å"], "other_endings": [], "bonding": "shortest distance across 2.41 Å (Al–S, the film's atom first); contacts within 1.17 times their covalent radii and 0.7 Å of both atoms' shortest: Al–S 2.3 per nm² at 2.41 Å, As–Sb 2.3 per nm² at 2.95 Å", "structure": {"cell_A": [[3.839, 0.0, 0.0], [0.0, 11.22, 0.0], [0.0, 0.0, 56.0]], "symbols": "S Sb S S Sb Sb S S Sb S S Sb S S Sb Sb S S Sb S S Sb S S Sb Sb S S Sb S S Sb S S Sb Sb S S Sb S Al As Al As Al As Al As Al As Al As Al As Al As Al As Al As Al As Al As Al As Al As Al As Al As Al As Al As", "substrate_atoms": 40, "positions_from_the_learned_potential_A": [[0.95, 2.08, 7.51], [2.87, 0.43, 8.2], [2.87, 4.95, 8.25], [0.96, 9.77, 9.33], [0.95, 3.83, 9.44], [2.87, 7.6, 10.19], [2.87, 1.31, 10.47], [0.95, 6.25, 11.22], [0.95, 10.8, 11.56], [2.87, 9.02, 12.24], [0.96, 3.47, 13.24], [2.88, 5.22, 13.89], [2.88, 0.68, 14.17], [0.96, 6.98, 15.01], [0.96, 1.95, 15.26], [2.88, 9.27, 15.92], [2.88, 4.24, 16.16], [0.96, 10.54, 17.01], [0.96, 6.0, 17.28], [2.88, 7.75, 17.93], [0.96, 2.14, 18.96], [2.88, 0.39, 19.62], [2.88, 4.93, 19.89], [0.96, 9.85, 20.74], [0.96, 3.66, 20.98], [2.88, 7.56, 21.64], [2.88, 1.37, 21.88], [0.96, 6.29, 22.73], [0.96, 10.83, 23.0], [2.88, 9.08, 23.65], [0.96, 3.61, 24.77], [2.89, 5.46, 25.56], [2.89, 0.81, 25.62], [0.97, 6.98, 26.74], [0.97, 2.25, 26.8], [2.88, 9.85, 26.96], [2.88, 4.12, 27.69], [0.96, 10.51, 28.42], [0.96, 5.91, 29.07], [2.88, 7.47, 29.95], [2.88, 6.08, 47.76], [0.97, 10.49, 48.49], [0.97, 9.35, 46.32], [2.89, 7.89, 46.18], [2.89, 6.51, 44.16], [0.97, 10.66, 44.21], [0.97, 9.34, 42.16], [2.89, 7.88, 42.16], [2.89, 6.53, 40.13], [0.97, 10.69, 40.13], [0.97, 9.34, 38.1], [2.89, 7.88, 38.1], [2.89, 6.54, 36.05], [0.97, 10.66, 36.06], [0.97, 9.34, 33.97], [2.89, 7.88, 34.01], [2.88, 6.37, 32.07], [0.96, 10.51, 31.81], [2.88, 0.47, 47.76], [0.97, 4.88, 48.49], [0.97, 3.74, 46.32], [2.89, 2.28, 46.18], [2.89, 0.9, 44.16], [0.97, 5.05, 44.21], [0.97, 3.73, 42.16], [2.89, 2.27, 42.16], [2.89, 0.92, 40.13], [0.97, 5.08, 40.13], [0.97, 3.73, 38.1], [2.89, 2.27, 38.1], [2.89, 0.89, 36.11], [0.97, 5.08, 36.07], [0.97, 3.73, 34.01], [2.89, 2.28, 34.11], [2.88, 0.48, 32.53], [0.96, 4.94, 31.93]], "relaxed_positions_A": [[0.95, 2.08, 7.51], [2.87, 0.43, 8.2], [2.87, 4.95, 8.25], [0.96, 9.77, 9.33], [0.95, 3.83, 9.44], [2.87, 7.6, 10.19], [2.87, 1.31, 10.47], [0.95, 6.25, 11.22], [0.95, 10.8, 11.56], [2.87, 9.02, 12.24], [0.96, 3.47, 13.24], [2.88, 5.22, 13.89], [2.88, 0.68, 14.17], [0.96, 6.98, 15.01], [0.96, 1.95, 15.26], [2.88, 9.27, 15.92], [2.88, 4.24, 16.16], [0.96, 10.54, 17.01], [0.96, 6.0, 17.28], [2.88, 7.75, 17.93], [0.96, 2.14, 18.96], [2.88, 0.39, 19.62], [2.88, 4.93, 19.89], [0.96, 9.85, 20.74], [0.96, 3.66, 20.98], [2.88, 7.56, 21.64], [2.88, 1.37, 21.88], [0.96, 6.29, 22.73], [0.96, 10.83, 23.0], [2.88, 9.08, 23.65], [0.96, 3.59, 24.76], [2.89, 5.45, 25.56], [2.88, 0.75, 25.61], [0.96, 6.98, 26.7], [0.96, 2.24, 26.78], [2.88, 9.83, 27.0], [2.88, 4.09, 27.67], [0.96, 10.53, 28.46], [0.96, 5.93, 29.11], [2.88, 7.49, 29.95], [2.88, 6.08, 47.77], [0.96, 10.5, 48.5], [0.97, 9.35, 46.33], [2.89, 7.89, 46.19], [2.89, 6.51, 44.17], [0.97, 10.66, 44.22], [0.96, 9.34, 42.17], [2.88, 7.89, 42.17], [2.88, 6.54, 40.14], [0.97, 10.69, 40.14], [0.96, 9.34, 38.1], [2.88, 7.89, 38.1], [2.88, 6.54, 36.06], [0.96, 10.67, 36.06], [0.96, 9.36, 33.97], [2.88, 7.9, 34.02], [2.88, 6.4, 32.1], [0.96, 10.51, 31.79], [2.88, 0.47, 47.77], [0.96, 4.89, 48.5], [0.97, 3.74, 46.33], [2.89, 2.28, 46.19], [2.89, 0.9, 44.17], [0.97, 5.05, 44.22], [0.96, 3.73, 42.17], [2.88, 2.28, 42.17], [2.88, 0.93, 40.14], [0.97, 5.08, 40.14], [0.96, 3.73, 38.1], [2.88, 2.28, 38.1], [2.88, 0.91, 36.11], [0.96, 5.08, 36.05], [0.96, 3.73, 34.0], [2.88, 2.28, 34.09], [2.88, 0.49, 32.5], [0.96, 4.95, 31.9]], "largest_force_eV_per_A": 0.041}, "run_times": ["structure search with the learned potential PET-MAD and D3 (76 atoms): 122 s on 16 vCPUs (Intel Xeon).", "r²SCAN+rVV10 potentials and edges of a bulk crystal in our DFT code, 2 runs (2 to 20 atoms): 4 to 6 s each on 16 vCPUs (AMD EPYC).", "HSE06 band edges of a bulk crystal in our DFT code, 2 runs (2 to 20 atoms): 6 to 18 s each on 16 vCPUs (AMD EPYC).", "r²SCAN+rVV10 relaxation of a slab in our DFT code, 3 runs (36 to 76 atoms): 40 to 197 s each on 16 vCPUs (AMD EPYC).", "r²SCAN+rVV10 single point of a slab in our DFT code, 3 runs (36 to 76 atoms): 23 to 71 s each on 16 vCPUs (AMD EPYC)."]}